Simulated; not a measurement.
{"formula": "Sr2Bi2O7", "space_group": "Imma", "property": "a calculation that gave no result", "of": {"calculation": "the study of a defect", "settings": {"put": "Yb", "on": "Sr", "light": true}}, "method": {"name": "the study of a defect, for the crystal as relaxed in r²SCAN", "program": "VASP 6.6.1"}, "structure": {"cell": {"a": 7.814, "b": 10.811, "c": 7.892}, "sites": [["Sr", "4a", 0, 0, 0], ["Sr", "4c", 0.25, 0.25, 0.25], ["Bi", "4b", 0, 0, 0.5], ["Bi", "4d", 0.25, 0.25, 0.75], ["O", "4e", 0, 0.25, 0.8526], ["O", "8h", 0, 0.0949, 0.2747], ["O", "16j", 0.2115, 0.1185, 0.5599]], "relaxed_in": "r²SCAN", "starting_structure": "a guess, made by putting other elements into another crystal's structure, and relaxing or resizing it with learned potentials"}, "ground_state": {"method": "r²SCAN", "program": "our DFT code", "energy_above_hull_meV_per_atom": 0, "magnetic_order": "none"}, "notes_on_the_results": {"notes": ["Its levels aren't settled, since at a charge of +2, 0 and −2 a run didn't finish or didn't settle.", "The remaining notes are on the crystal's structure and ground state.", "At its size, the gap in r²SCAN is typically 20 to 40% too narrow, by our tests, and can be under half the real one."]}, "run_times": {"this_calculation": ["Our DFT code, r²SCAN single point (22 atoms, 3×3×3 k-mesh): 12 s on 4 vCPUs (AMD EPYC).", "Our DFT code, HSE06 single point with band energies (22 atoms, 48 k-points, bands at 3 k-points): 16 min on 16 vCPUs (AMD EPYC).", "Our DFT code, r²SCAN single point with band energies (22 atoms, 4×4×4 k-mesh, bands at 4 k-points): 23 s on 4 vCPUs (AMD EPYC).", "Our DFT code, r²SCAN DFPT Γ-point phonons, permittivity and Born charges with their ground state (22 atoms, 4×4×4 k-mesh, further k-points of its own for the field's response): 2.1 min on 16 vCPUs (AMD EPYC)."]}}